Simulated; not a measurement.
{"formula": "Na3Ac2(BO3)3", "space_group": "Amm2", "property": "effective masses", "method": {"name": "r²SCAN without spin–orbit coupling or phonons, as the bare bands' conductivity masses, averaged over each edge's carriers at 300 K", "program": "The DFT code and BoltzTraP2 26.3.1"}, "notes": ["A carrier's mass is the harmonic mean over directions.", "The distance to the next band is the least at one k-point, among the states within 0.1 eV of the edge.", "Spin–orbit coupling on its heavy atoms can change the masses markedly.", "The remaining notes are on the crystal's structure and ground state.", "The gap in r²SCAN is typically 20 to 30% too narrow, by our tests."], "caution": "Some of these results are doubtful; see the notes after them.", "structure": {"cell": {"a": 5.209, "b": 11.56, "c": 7.604}, "sites": [["Na", "2a", 0, 0, 0], ["Na", "2a", 0, 0, 0.4025], ["Na", "2b", 0.5, 0, 0.6377], ["Ac", "4e", 0.5, 0.2136, 0.254], ["B", "2b", 0.5, 0, 0.0187], ["B", "4d", 0, 0.2102, 0.5749], ["O", "2b", 0.5, 0, 0.2019], ["O", "4d", 0, 0.1819, 0.1559], ["O", "4e", 0.5, 0.1029, 0.931], ["O", "8f", 0.2304, 0.1555, 0.5394]], "relaxed_in": "r²SCAN", "starting_structure": "a guess, made by putting other elements into another crystal's structure, and relaxing or resizing it with learned potentials"}, "values": {"electron_mass_mₑ": 0.53, "electron_masses_by_direction_mₑ": {"along a": 0.49, "along c": 0.52, "along b": 0.6}, "electron_density_of_states_mass_mₑ": 0.53, "effective_density_of_conduction_states_at_300_K_per_cm3": 9.6e+18, "conduction_bottom_at": "Γ", "distance_to_the_next_conduction_band_eV": 2.44, "hole_mass_mₑ": 5.2, "hole_masses_by_direction_mₑ": {"along a": 2.6, "along b": 8.2, "along c": 14}, "hole_density_of_states_mass_mₑ": 6.2, "effective_density_of_valence_states_at_300_K_per_cm3": 3.9e+20, "valence_top_at": "Γ", "distance_to_the_next_valence_band_eV": 0.05}, "ground_state": {"method": "r²SCAN", "program": "dft", "energy_above_hull_meV_per_atom": 6, "magnetic_order": "none"}, "notes_on_the_results": {"on_the_method": {"known_error": "We have no test on bands as narrow as its holes', whose masses depend strongly on the functional, and whose real carriers often hop as small polarons, while in our tests the electrons' masses of 12 semiconductors were 8% off HSE06's."}}, "run_times": {"this_property": ["r²SCAN single point with band energies (17 atoms, 54 k-points, bands at 48 k-points): 56 s on 4 vCPUs (Intel Xeon).", "r²SCAN single point with band energies, 4 runs (17 atoms, 54 k-points): from 20 s (bands at 185 k-points) to 69 s (bands at 320 k-points) on 16 vCPUs, summing to 3.3 min.", "BoltzTraP2, band interpolation and Boltzmann transport (17 atoms, 6 bands, 315 irreducible k-points): 5 s on 4 vCPUs (AMD EPYC).", "Together these used 56 vCPU-minutes."]}}